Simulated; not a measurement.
{"material": "amorphous Ge₂₈Si₉Se₆₃", "family": "chalcogenide glasses", "design": {"Ge": 28, "As": 0, "Sb": 0, "Si": 9, "Ga": 0, "chalcogens": {"Se": 100}}, "nominal_atomic_percent": {"Ge": 28, "Si": 9, "Se": 63.0}, "method": "One small cell of this glass, which a learned potential quenched from the melt. r²SCAN-D3 in the DFT code relaxed the atoms without spin, in a cell whose volume the potential had set, and HSE06 was run on the result. A gap lies between a cell's highest filled and lowest empty levels at Γ. The gap without tail states leaves about four orbitals per hundred atoms out of each band. The formation energy is from the elements' crystals, with no correction. The quench is many orders of magnitude faster than any real melt's, and the glass has no hydrogen or pores, so a deposited film may be denser or lighter. This composition may crystallise or unmix when it is really melted. In tests r²SCAN-D3 lowered the potential's resting cells by 20 to 75 meV/atom, so the potential's structures are approximate.", "check_against_measurements": "None of these values has been checked against measurements.", "atoms_in_the_cell": {"Ge": 22, "Se": 50, "Si": 7}, "shows_crystalline_order": false, "formation_energy_ev_per_atom": -0.243, "r2scan_gap_ev": 0.653, "r2scan_gap_without_tail_states_ev": 1.683, "hse06_gap_ev": 1.144, "hse06_gap_without_tail_states_ev": 2.212, "relaxation": {"converged": true, "steps": 9, "energy_change_ev": -1.0, "largest_force_left_ev_per_angstrom": 0.058}, "structure_from_the_learned_potential": {"cubic_cell_side_angstrom": 13.44, "positions_angstrom": {"Ge": [[3.198, 1.471, 8.168], [5.609, 9.174, 3.646], [3.031, 5.236, 12.387], [4.217, 5.419, 8.64], [11.434, 1.318, 7.734], [0.967, 2.453, 10.93], [2.85, 8.825, 9.256], [10.909, 9.776, 5.674], [4.326, 3.201, 4.739], [12.682, 5.135, 3.768], [8.027, 2.646, 0.379], [13.151, 3.873, 0.725], [2.084, 13.393, 12.863], [7.435, 6.106, 8.571], [9.57, 7.934, 11.255], [8.163, 11.699, 4.222], [12.01, 8.332, 2.495], [0.3, 8.502, 7.427], [10.701, 6.906, 8.079], [11.559, 7.125, 0.334], [8.394, 11.066, 11.607], [10.935, 2.122, 11.757]], "Se": [[6.979, 4.538, 1.345], [7.486, 7.92, 10.141], [3.373, 5.36, 4.959], [9.933, 9.116, 7.75], [4.293, 3.222, 12.42], [6.615, 0.745, 0.185], [11.162, 4.972, 1.54], [6.505, 6.982, 3.438], [9.113, 3.599, 11.953], [10.621, 10.037, 11.285], [9.2, 5.301, 7.229], [5.177, 0.771, 9.258], [6.522, 3.81, 5.42], [11.722, 12.552, 8.782], [0.952, 3.689, 2.683], [0.462, 7.261, 3.412], [5.488, 10.236, 1.507], [2.213, 12.243, 1.943], [9.071, 1.548, 8.418], [12.277, 10.685, 2.044], [5.895, 7.266, 7.062], [13.234, 10.192, 5.854], [0.279, 11.808, 12.239], [9.945, 13.323, 11.78], [10.17, 12.05, 5.403], [1.971, 8.988, 0.519], [12.539, 1.684, 0.045], [9.532, 1.755, 1.972], [9.165, 7.433, 0.09], [3.797, 6.951, 10.712], [2.167, 3.497, 8.865], [3.287, 1.327, 5.788], [8.726, 11.489, 1.905], [11.125, 6.395, 10.358], [7.987, 11.61, 9.24], [6.836, 10.159, 5.416], [12.15, 2.83, 9.809], [12.717, 6.401, 6.997], [3.275, 9.216, 4.048], [3.571, 5.943, 1.137], [0.645, 4.898, 12.108], [6.855, 0.224, 4.022], [4.195, 2.299, 2.533], [10.165, 8.227, 4.03], [4.007, 12.028, 12.078], [2.562, 7.912, 7.067], [6.25, 4.278, 9.439], [0.548, 9.351, 9.654], [4.607, 10.461, 8.935], [1.816, 13.125, 9.011]], "Si": [[4.772, 3.989, 1.104], [3.267, 10.169, 1.981], [5.591, 5.883, 5.223], [9.65, 13.105, 9.516], [3.843, 12.433, 9.852], [7.896, 0.182, 1.991], [0.715, 10.864, 0.788]]}}, "structure_relaxed_by_dft": {"cubic_cell_side_angstrom": 13.44, "positions_angstrom": {"Ge": [[3.267, 1.438, 8.2], [5.606, 9.029, 3.572], [2.963, 5.367, 12.5], [4.082, 5.362, 8.588], [11.663, 1.38, 7.636], [1.034, 2.419, 11.11], [2.791, 8.793, 9.37], [10.836, 9.828, 5.752], [4.371, 3.121, 4.735], [12.488, 5.131, 3.803], [8.053, 2.736, 0.269], [13.108, 3.883, 0.817], [2.3, 13.395, 13.029], [7.348, 5.982, 8.655], [9.44, 7.996, 11.414], [8.126, 11.667, 4.064], [12.021, 8.377, 2.52], [0.302, 8.546, 7.527], [10.653, 6.992, 8.197], [11.542, 7.34, 0.308], [8.287, 11.401, 11.723], [10.929, 2.118, 11.671]], "Se": [[6.949, 4.687, 1.036], [7.407, 7.837, 10.161], [3.409, 5.263, 5.094], [9.881, 9.199, 7.824], [4.144, 3.299, 12.428], [6.692, 0.809, 13.37], [11.203, 5.129, 1.456], [6.468, 6.816, 3.43], [9.193, 3.688, 11.869], [10.431, 10.144, 11.398], [9.227, 5.244, 7.455], [5.311, 0.586, 9.069], [6.597, 3.744, 5.34], [11.714, 12.475, 8.411], [0.78, 3.532, 2.786], [0.389, 7.148, 3.404], [5.537, 9.882, 1.342], [2.416, 12.102, 1.933], [9.281, 1.63, 8.313], [12.418, 10.746, 2.259], [5.962, 7.233, 7.086], [13.193, 10.162, 5.9], [0.28, 12.032, 12.374], [10.308, 13.241, 11.575], [9.923, 12.049, 5.553], [1.872, 8.983, 0.372], [12.534, 1.744, 13.43], [9.464, 1.789, 1.897], [9.083, 7.563, 0.249], [3.867, 6.958, 10.822], [2.219, 3.454, 8.953], [3.219, 1.316, 5.79], [8.718, 11.488, 1.757], [11.128, 6.614, 10.482], [7.877, 11.792, 9.294], [6.9, 10.058, 5.251], [12.307, 2.812, 9.853], [12.701, 6.453, 7.19], [3.269, 9.147, 3.973], [3.533, 5.948, 1.276], [0.642, 4.91, 12.115], [6.72, 0.126, 3.804], [4.234, 2.282, 2.49], [10.134, 8.394, 4.018], [4.088, 11.96, 12.082], [2.564, 7.972, 7.16], [6.108, 4.16, 9.397], [0.548, 9.392, 9.785], [4.588, 10.337, 8.979], [1.892, 13.108, 9.055]], "Si": [[4.781, 4.015, 1.086], [3.324, 9.944, 1.842], [5.641, 5.819, 5.298], [9.724, 13.095, 9.275], [3.923, 12.359, 9.888], [7.851, 0.166, 1.822], [0.691, 10.91, 0.806]]}}, "run_times": ["a learned potential's quench at 0.5 K/ps in LAMMPS, 4 melts to a run, 4 runs (400 atoms): 4,365 to 4,528 s each on 4 vCPUs (Intel Xeon).", "a learned potential's quench of 6 small cells in LAMMPS (79 atoms): 217 s on 4 vCPUs (AMD EPYC).", "r²SCAN-D3 relaxation, 6 runs (78 to 79 atoms): 94 to 580 s each on 16 vCPUs (AMD EPYC, Intel Xeon).", "r²SCAN-D3 single point, 6 runs (78 to 79 atoms): 9 to 46 s each on 16 vCPUs (AMD EPYC, Intel Xeon).", "HSE06 single point, 6 runs (78 to 79 atoms): 21 to 66 s each on 16 vCPUs (AMD EPYC, Intel Xeon)."]}